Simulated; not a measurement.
{"material": "P4₂/mnm TiO₂(100) on Cmce LaOS(201)", "family": "junctions of semiconductors and insulators", "design": {"substrate": "LaOS", "film": "TiO2", "fit": 1}, "method": "One abrupt interface between two stoichiometric slabs in vacuum, at 0 K, with the film strained to the substrate. Indices are on the axes of each space group's standard setting. Each crystal was relaxed beforehand in r²SCAN+rVV10 in VASP. The learned potential PET-MAD ranked its faces and endings, and with D3 chose the arrangement, and but for magnetic metals and some other magnets set the film's thinning and inner displacements and each slab's far face, which DFT holds as they are. r²SCAN+rVV10 in our DFT code (PAW, 480 eV, dipole correction) relaxed up to 6 Å on each side of the interface, and the same atoms of each slab alone, for up to three pairs of endings. The values are those of the pair with the highest work of separation less the cost of its two cuts, which is the potential's less what the bare slabs gain in DFT. Band edges are those of the unstrained bulk crystals in HSE06, plus any spin–orbit shift from r²SCAN in VASP, lined up by the atoms' potentials in each slab's middle, and followed to the interface along any field there.", "check_against_measurements": {"summary": "The valence offsets were compared with published measurements on 103 pairs, whatever face was measured, and the conduction offsets on 40, many of them derived from measured gaps. They were 0.91 and 0.93 eV off (root mean square). Half of the valence offsets were within 0.38 eV, but 19 missed by over 1 eV, and the worst by 3.9 eV. Sorted afterwards, those with a face that is said to be made neutral by a partly filled plane, or with a warning of a field, did no better than predicting no change, and those with a gap of over 6 eV were about 1.2 eV off. The work and the dipole are unchecked. About a fifth of the library was added after this comparison: most of its magnets, ordered alloys and semimetals, every crystal of over 24 atoms, and those with Pr, Nd or a noble gas.", "properties": {"valence offset": {"bar": "missed, with a mean error in a change of 0.92 eV, against a bar of 0.35 and 1.76 for predicting no change", "least_change_taken_as_resolved": "0.95 eV"}, "conduction offset": {"bar": "missed, with a mean error in a change of 0.70 eV, against a bar of 0.35 and 1.42 for predicting no change", "least_change_taken_as_resolved": "0.95 eV"}}}, "known_limit": "Our DFT code often warns that a k-mesh, which is shifted off Γ, lacks the crystal's symmetry. For 107 bulk crystals with that warning, the HSE06 gaps were within 0.1 eV of VASP's. Its effect on the slabs is untested.", "warnings": ["Nothing tests how far the two crystals would react in time, or whether this interface could be grown. Other faces, endings or oxygen contents can give very different values."], "caution": "Some of these results are doubtful; see the notes after them.", "substrate": {"formula": "LaOS", "space_group": "Cmce", "lattice_lengths_A": [13.189, 5.927, 5.923], "face": "(201)", "cells_in_the_ending": 1, "outer_planes_before_relaxing": "O, LaS at 0.4 Å, LaS at 1.8 Å, O₂ at 2.2 Å (the cut goes through a plane of O₂, and leaves it partly filled, with O)", "on_the_relaxed_bare_face": "each element's outermost atom lies at a depth of 0.0 Å for S, 0.1 Å for O and 0.4 Å for La", "hse06_gap_eV": 2.51, "r2scan_rvv10_gap_without_spin_orbit_coupling_eV": 1.82, "spin_orbit_coupling_included": true, "bare_ionisation_energy_eV": 4.65, "bare_electron_affinity_eV": 2.14}, "film": {"formula": "TiO2", "space_group": "P4_2/mnm", "lattice_lengths_A": [4.587, 4.587, 2.957], "face": "(100)", "cells_in_the_ending": 1, "outer_planes_before_relaxing": "O, Ti at 0.9 Å, O at 1.8 Å, O at 2.3 Å", "on_the_relaxed_bare_face": "each element's outermost atom lies at a depth of 0.0 Å for O and 1.0 Å for Ti", "note": "The lattice lengths are the unstrained crystal's, and the bare levels the strained film's.", "hse06_gap_eV": 3.37, "r2scan_rvv10_gap_without_spin_orbit_coupling_eV": 2.21, "spin_orbit_coupling_included": false, "bare_ionisation_energy_eV": 8.3, "bare_electron_affinity_eV": 4.93}, "fit": "4 cells of TiO₂(100) on 1 of LaOS(201), with [001] along [010], in 52.5 Å² and 150 atoms; the film is strained by +0.2% and −3.4% in the plane and +2.1% along its normal", "values": {"valence_offset_eV": -1.94, "conduction_offset_eV": -1.07, "work_of_separation_J_per_m2": 1.02, "shortest_distance_across_A": 1.78, "interface_dipole_eV": 1.72, "alignment": "staggered (type II), with the lower conduction edge in TiO₂ and the higher valence edge in LaOS"}, "standard_errors": {}, "definitions": {"valence_offset_eV": "The film's valence edge less the substrate's.", "conduction_offset_eV": "The film's conduction edge less the substrate's.", "work_of_separation_J_per_m2": "The energy to part the interface into two relaxed slabs, with the film still strained.", "shortest_distance_across_A": "The shortest distance between an atom of the substrate and one of the film.", "interface_dipole_eV": "How far joining raises the film's levels against the substrate's, from where a common vacuum level puts them."}, "search": ["the learned potential PET-MAD, with D3's dispersion, relaxed 32 placings, and has a work of separation of 1.12 J/m² for this one", "LaOS ends, before relaxing and in one cell of its face, in O, LaS at 0.4 Å, LaS at 1.8 Å, O₂ at 2.2 Å (the cut goes through a plane of O₂, and leaves it partly filled, with O)", "TiO₂ ends, before relaxing and in one cell of its face, in O, Ti at 0.9 Å, O at 1.8 Å, O at 2.3 Å"], "other_endings": [], "bonding": "shortest distance across 1.78 Å (Ti–O, the film's atom first); contacts within 1.17 times their covalent radii and 0.7 Å of both atoms' shortest: Ti–O 1.9 per nm² at 1.78 Å, O–La 7.6 per nm² at 2.37–3.01 Å, Ti–S 1.9 per nm² at 2.69 Å", "structure": {"cell_A": [[5.927, 0.0, 0.0], [-2.964, 8.864, 0.0], [0.0, 0.0, 53.76]], "symbols": "O La S S La O O La S S La O O La S S La O O La S S La O O La S S La O O La S S La O O La S S La O O La S S La O O La S S La O O Ti O O Ti O O Ti O O Ti O O Ti O O Ti O O Ti O O Ti O O Ti O O Ti O O Ti O O Ti O O Ti O O Ti O O Ti O O Ti O O Ti O O Ti O O Ti O O Ti O O Ti O O Ti O O Ti O O Ti O O Ti O O Ti O O Ti O O Ti O O Ti O O Ti O O Ti O O Ti O", "substrate_atoms": 54, "positions_from_the_learned_potential_A": [[1.78, 4.88, 7.53], [0.29, 3.35, 7.93], [4.67, 0.84, 7.43], [0.14, 0.54, 8.95], [2.88, 5.38, 9.31], [1.63, 3.46, 9.81], [4.57, 3.62, 9.55], [3.19, 1.59, 9.98], [0.79, 7.49, 10.19], [-0.76, 6.52, 11.26], [0.09, 3.4, 11.59], [1.58, 1.47, 11.82], [4.52, 1.61, 11.91], [2.97, 8.54, 12.18], [2.23, 5.52, 12.39], [3.7, 4.49, 13.5], [2.96, 1.43, 13.74], [-1.51, 8.43, 14.05], [1.45, 8.43, 14.05], [-0.0, 6.57, 14.37], [0.74, 3.5, 14.6], [-0.74, 2.51, 15.71], [2.96, 8.31, 15.94], [-1.45, 6.45, 16.26], [1.51, 6.45, 16.26], [2.96, 4.59, 16.57], [2.22, 1.52, 16.81], [3.7, 0.53, 17.91], [-0.0, 6.34, 18.14], [4.41, 4.47, 18.46], [1.45, 4.47, 18.46], [-0.0, 2.61, 18.78], [-2.22, 8.41, 19.01], [2.22, 7.42, 20.11], [2.96, 4.36, 20.35], [4.48, 2.49, 20.66], [1.51, 2.49, 20.66], [2.96, 0.63, 20.98], [-0.74, 6.43, 21.21], [0.75, 5.43, 22.31], [0.0, 2.38, 22.57], [4.39, 0.48, 22.88], [1.47, 0.52, 22.88], [2.98, 7.5, 23.16], [3.7, 4.49, 23.37], [2.19, 3.51, 24.45], [2.98, 0.43, 24.77], [1.57, 7.33, 25.1], [-1.42, 7.35, 24.95], [0.09, 5.47, 25.36], [5.06, 2.57, 25.46], [0.51, 1.46, 26.54], [3.14, 7.35, 26.87], [-0.46, 6.49, 27.37], [-0.14, 2.28, 46.33], [4.31, 2.82, 45.38], [-0.13, 4.01, 44.61], [4.31, 1.7, 43.94], [-0.14, 0.65, 43.1], [4.31, 4.25, 42.22], [-0.13, 2.04, 41.63], [4.31, 2.9, 40.74], [-0.13, 3.78, 39.84], [4.31, 1.57, 39.3], [-0.13, 0.68, 38.4], [4.31, 4.24, 37.49], [-0.13, 2.02, 36.96], [4.31, 2.9, 36.06], [-0.13, 3.78, 35.15], [4.31, 1.57, 34.62], [-0.13, 0.68, 33.72], [4.31, 4.24, 32.83], [-0.13, 2.0, 32.2], [4.47, 3.05, 31.29], [-0.12, 3.91, 30.48], [4.31, 1.79, 29.77], [-0.08, 0.85, 29.19], [4.22, 4.37, 28.14], [-0.14, 6.71, 46.33], [-1.62, 7.25, 45.38], [-0.13, 8.44, 44.61], [-1.61, 6.13, 43.94], [-0.14, 5.08, 43.1], [-1.61, 8.68, 42.22], [-0.13, 6.47, 41.63], [-1.61, 7.33, 40.74], [-0.13, 8.21, 39.84], [-1.61, 6.0, 39.3], [-0.13, 5.11, 38.4], [-1.61, 8.67, 37.49], [-0.13, 6.45, 36.96], [-1.61, 7.33, 36.06], [-0.13, 8.21, 35.15], [-1.61, 6.0, 34.62], [-0.13, 5.11, 33.72], [-1.63, 8.65, 32.82], [-0.16, 6.44, 32.2], [-1.64, 7.32, 31.37], [-0.12, 8.32, 30.54], [-1.75, 6.24, 29.77], [-0.21, 5.39, 28.74], [-1.54, 8.76, 28.23], [2.83, 2.28, 46.33], [1.35, 2.82, 45.38], [2.83, 4.01, 44.61], [1.35, 1.7, 43.94], [2.82, 0.65, 43.1], [1.35, 4.25, 42.22], [2.83, 2.04, 41.63], [1.35, 2.9, 40.74], [2.83, 3.78, 39.84], [1.35, 1.57, 39.3], [2.83, 0.68, 38.4], [1.35, 4.24, 37.49], [2.83, 2.02, 36.96], [1.35, 2.9, 36.06], [2.83, 3.78, 35.15], [1.35, 1.57, 34.62], [2.83, 0.68, 33.72], [1.35, 4.24, 32.83], [2.83, 1.99, 32.24], [1.41, 2.84, 31.46], [2.82, 3.88, 30.57], [1.44, 1.79, 29.8], [2.92, 0.53, 29.1], [1.43, 4.76, 27.85], [2.83, 6.71, 46.33], [1.35, 7.25, 45.38], [2.83, 8.44, 44.61], [1.35, 6.13, 43.94], [2.82, 5.08, 43.1], [1.35, 8.68, 42.22], [2.83, 6.47, 41.63], [1.35, 7.33, 40.74], [2.83, 8.21, 39.84], [1.35, 6.0, 39.3], [2.83, 5.11, 38.4], [1.35, 8.67, 37.49], [2.83, 6.45, 36.96], [1.35, 7.33, 36.06], [2.83, 8.21, 35.15], [1.35, 6.0, 34.62], [2.83, 5.11, 33.72], [1.35, 8.65, 32.84], [2.84, 6.44, 32.21], [1.35, 7.28, 31.37], [2.83, 8.4, 30.51], [1.34, 6.2, 29.85], [2.79, 4.94, 29.13], [1.43, 8.79, 28.13]], "relaxed_positions_A": [[1.78, 4.88, 7.53], [0.29, 3.35, 7.93], [4.67, 0.84, 7.43], [0.14, 0.54, 8.95], [2.88, 5.38, 9.31], [1.63, 3.46, 9.81], [4.57, 3.62, 9.55], [3.19, 1.59, 9.98], [0.79, 7.49, 10.19], [-0.76, 6.52, 11.26], [0.09, 3.4, 11.59], [1.58, 1.47, 11.82], [4.52, 1.61, 11.91], [2.97, 8.54, 12.18], [2.23, 5.52, 12.39], [3.7, 4.49, 13.5], [2.96, 1.43, 13.74], [-1.51, 8.43, 14.05], [1.45, 8.43, 14.05], [0.0, 6.57, 14.37], [0.74, 3.5, 14.6], [-0.74, 2.51, 15.71], [2.96, 8.31, 15.94], [-1.45, 6.45, 16.26], [1.51, 6.45, 16.26], [2.96, 4.59, 16.57], [2.22, 1.52, 16.81], [3.7, 0.53, 17.91], [0.0, 6.34, 18.14], [4.41, 4.47, 18.46], [1.45, 4.47, 18.46], [0.0, 2.61, 18.78], [-2.22, 8.41, 19.01], [2.22, 7.42, 20.11], [2.96, 4.36, 20.35], [4.48, 2.49, 20.66], [1.51, 2.49, 20.66], [2.96, 0.63, 20.98], [-0.74, 6.43, 21.21], [0.73, 5.43, 22.32], [0.0, 2.38, 22.56], [4.39, 0.49, 22.89], [1.47, 0.52, 22.89], [2.97, 7.5, 23.15], [3.71, 4.47, 23.4], [2.19, 3.5, 24.47], [2.97, 0.44, 24.76], [1.54, 7.34, 25.12], [-1.45, 7.36, 24.98], [0.06, 5.48, 25.31], [5.13, 2.53, 25.54], [0.56, 1.46, 26.68], [3.1, 7.33, 26.89], [-0.53, 6.39, 27.37], [-0.13, 2.27, 46.4], [4.31, 2.81, 45.44], [-0.13, 4.0, 44.67], [4.32, 1.69, 44.0], [-0.14, 0.64, 43.16], [4.32, 4.24, 42.28], [-0.13, 2.03, 41.69], [4.31, 2.89, 40.8], [-0.13, 3.77, 39.9], [4.31, 1.56, 39.36], [-0.13, 0.67, 38.46], [4.32, 4.23, 37.56], [-0.13, 2.01, 37.02], [4.31, 2.89, 36.12], [-0.13, 3.77, 35.22], [4.31, 1.56, 34.68], [-0.13, 0.67, 33.78], [4.32, 4.2, 32.92], [-0.12, 1.97, 32.29], [4.45, 2.99, 31.39], [-0.1, 3.86, 30.6], [4.32, 1.75, 29.87], [-0.1, 0.8, 29.21], [4.32, 4.25, 28.32], [-0.13, 6.7, 46.4], [-1.62, 7.24, 45.44], [-0.13, 8.43, 44.67], [-1.61, 6.12, 44.0], [-0.14, 5.07, 43.16], [-1.61, 8.68, 42.28], [-0.13, 6.47, 41.69], [-1.61, 7.32, 40.8], [-0.13, 8.2, 39.9], [-1.61, 5.99, 39.36], [-0.13, 5.11, 38.46], [-1.61, 8.66, 37.56], [-0.13, 6.44, 37.02], [-1.61, 7.32, 36.12], [-0.13, 8.2, 35.22], [-1.61, 5.99, 34.68], [-0.13, 5.11, 33.78], [-1.62, 8.62, 32.9], [-0.16, 6.42, 32.29], [-1.62, 7.32, 31.44], [-0.11, 8.32, 30.63], [-1.71, 6.22, 29.82], [-0.15, 5.36, 28.76], [-1.55, 8.67, 28.37], [2.83, 2.27, 46.4], [1.35, 2.81, 45.44], [2.84, 4.0, 44.67], [1.35, 1.69, 44.0], [2.83, 0.64, 43.16], [1.35, 4.24, 42.28], [2.83, 2.03, 41.69], [1.35, 2.89, 40.8], [2.83, 3.77, 39.9], [1.35, 1.56, 39.36], [2.83, 0.67, 38.46], [1.35, 4.23, 37.56], [2.83, 2.01, 37.02], [1.35, 2.89, 36.12], [2.83, 3.77, 35.22], [1.35, 1.56, 34.68], [2.83, 0.67, 33.78], [1.36, 4.21, 32.92], [2.83, 1.96, 32.31], [1.4, 2.85, 31.49], [2.84, 3.87, 30.66], [1.42, 1.77, 29.86], [2.9, 0.53, 29.18], [1.57, 4.92, 27.86], [2.83, 6.7, 46.4], [1.35, 7.24, 45.44], [2.84, 8.43, 44.67], [1.35, 6.12, 44.0], [2.83, 5.07, 43.16], [1.35, 8.68, 42.28], [2.83, 6.47, 41.69], [1.35, 7.32, 40.8], [2.83, 8.2, 39.9], [1.35, 5.99, 39.36], [2.83, 5.11, 38.46], [1.35, 8.66, 37.56], [2.83, 6.44, 37.02], [1.35, 7.32, 36.12], [2.83, 8.2, 35.22], [1.35, 5.99, 34.68], [2.83, 5.11, 33.78], [1.36, 8.62, 32.94], [2.86, 6.41, 32.28], [1.37, 7.27, 31.42], [2.83, 8.37, 30.6], [1.32, 6.14, 29.97], [2.89, 4.94, 29.21], [1.41, 8.76, 28.21]], "largest_force_eV_per_A": 0.051}, "notes_on_the_results": {"warnings": ["LaOS's bare levels, and so the dipole, are those of its partly filled plane, and may be far from a real surface's. So may the line-up, where the crystals hardly bond.", "The joined cell has rearranged, moving an atom of O in LaOS by 1.4 Å, and another search could end elsewhere.", "Alone, the slab of LaOS has rearranged, moving an atom of S by 1.2 Å. Its bare levels are that slab's, and the work is measured against it."]}, "run_times": ["structure search with the learned potential PET-MAD and D3 (150 atoms): 284 s on 16 vCPUs (AMD EPYC).", "r²SCAN+rVV10 potentials and edges of a bulk crystal in our DFT code, 2 runs (6 to 12 atoms): 4 to 8 s each on 16 vCPUs (AMD EPYC).", "HSE06 band edges of a bulk crystal in our DFT code, 2 runs (6 to 12 atoms): 6 to 12 s each on 16 vCPUs (AMD EPYC).", "r²SCAN+rVV10 relaxation of a slab in our DFT code, 3 runs (54 to 150 atoms): 63 to 610 s each on 16 vCPUs (Intel Xeon).", "r²SCAN+rVV10 single point of a slab in our DFT code, 3 runs (54 to 150 atoms): 57 to 200 s each on 16 vCPUs (Intel Xeon)."]}